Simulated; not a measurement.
{"reaction": "HfCpCl3 + cyclo[CH2SiH2CH2SiH2] → Hf(CH2SiH2CH2SiH2(cyclo[CHCHCHCHCH]))Cl3", "site": "cyclo[CH2SiH2CH2SiH2] stands for a carbosilane ring of two Si. The surface is a low-k SiOCH.", "what": "Exchange, which opens the ring. It breaks Hf–C and Si–C, and makes Hf–C and Si–C.", "abbreviations": {"Cp": "cyclopentadienyl, C5H5"}, "about": "In area-selective deposition, unwanted growth often starts at a few sites or flaws of the surface that should stay bare. This is one first reaction at such a site, of a precursor, a fragment of one, an inhibitor, a co-reactant or a by-product. The second reactant is a small molecule that stands for one site of a surface, and its other groups only cap the bonds that would go on into the solid. It's free in the gas, so it lacks the solid's stiffness, crowding and neighbouring sites, and a cap that bends round and binds can set a value or a trend. Each molecule is taken as a monomer, though some dimerise, as many of Al's do. The entropies and rates are those of two free molecules, so they don't give a chance of sticking to a surface. The reaction was listed by rule, so the same pair may react faster in another way, and its molecules may never have been made. A complex may be held by a cap, and needn't be the lowest. Formulas show which atoms were joined at the start, and no multiple bonds.", "method": {"program": "PySCF 2.15.1, in Gaussian basis sets with density fitting. Elements beyond Kr have scalar-relativistic core potentials, and lighter ones no relativity.", "search": "The learned potential OrbMol-v2 searched each molecule's shapes, conformers and spins. It sought the path from random guesses with the bonds half made, and by drawing the free molecules together, and followed each saddle down on both sides. Isomers of one complex are taken to interconvert freely.", "structures": "The lowest few forms of each molecule and the lowest path's saddles were relaxed in ωB97X-D3(BJ), in def2-TZVP with def2-SVP on C and H. So were that path's intermediates, and the reactants' complex and the deepest one where the potential binds them by over 34 kJ/mol, in one whole spin. That functional also gave the harmonic vibrations (by finite differences), the dipoles, the Mayer bond orders and the Hirshfeld charges, whose free atoms are spherical, spin-restricted Hartree–Fock ones.", "energies": "Single points on those structures in def2-TZVPD, with no counterpoise correction. ωB97M-V is the main method, and each molecule has the spin that is lowest in it. Open shells are unrestricted, and so is a singlet saddle, pair's complex or molecule with a partly filled d shell, where ωB97X-D3(BJ) finds that lower. Those states were tested for stability only in that functional, from which the others start. The d⁰ molecules of Cr, Ru and Os were tested too, unless a doubt says otherwise, but are taken as open shells only where all four functionals prefer that by 8 kJ/mol or more, since exact exchange favours it. Other singlet molecules are restricted and untested. r²SCAN has no exact exchange, and usually puts barriers too low. Spin–orbit coupling is left out, but for the levels of free O, OH and halogen atoms, which are from separate first-order PBE0 runs in our DFT code.", "thermal_terms": "Ideal gases at 1 bar, of rigid rotors with unscaled harmonic vibrations, each in one conformer. The entropy of modes under about 100 cm⁻¹ is damped by Grimme's formula. All the methods share these terms.", "rates": "Transition-state theory from the free reactants over each saddle, with Eckart's tunnelling. That is in series with their meeting, as hard spheres 5 Å across, and with the products' parting, by detailed balance with such a meeting (or for a single product, with its falling apart at kT/h). They're forward rates, in the limit of high pressure, with any complex in a steady state. An error of 10 kJ/mol changes one eightfold at 300 °C. The shared entropies' error can be tenfold too, and isn't in the spread.", "starts": "The second search also started from saddles that further searches had found on the potential, mostly by starting from the same molecule's at other sites."}, "known_errors": ["Against measurements on small molecules, ωB97M-V missed three of our five marks. Its reaction enthalpies are off by 7 kJ/mol on average (8%) in 27 cases with no transition metal, which passed, and by 20 (24%) in 14 with one, which missed. Its 16 rates of abstraction are off threefold on average, which passed. Its 12 other rates are off twentyfold, and their changes between like cases by 106%, which missed. The worst are its only two of transition metals: Ti(NMe2)4 with NH3 is ten million times too slow, for no known reason, and Fe(CO)4 with H2, which changes spin, 20,000 times too fast. Its 20 activation energies are off by 7 kJ/mol (42%), which missed. In that order CCSD(T), which lacks that Ti case, is off by 6%, 16%, elevenfold, eightfold and 21%. Four more cases have no calculated rate. Nearly all the rates are of silanes and germanes, and none is of Mo, W, Ru, Rh or Ir, nor of an exchange between centres, a silylation, an addition to an oxo or a transfer of O.", "In 47 random cases with a rate, most of them small, a separate search from other random starts gave one over ten times higher in 1 (2%), by 300,000 times, and over ten times lower in 2.", "DFT refines only the potential's lowest saddle for a stage, unless that fails. ", "No site's model was checked against a measurement on a surface. So a small difference between two sites may be chance."], "molecules": {"HfCpCl3": {"spin": "singlet", "reacting_bonds": ["Hf–C 2.47 Å, order 0.37; summed over that group's 5 donor atoms, 1.82"], "charges_e": ["Hf +0.56"], "dipole_D": 4.32, "symmetry_number": 1}, "cyclo[CH2SiH2CH2SiH2]": {"spin": "singlet", "reacting_bonds": ["Si–C 1.89 Å, order 1.03"], "charges_e": ["Si +0.34"], "dipole_D": 0.4, "symmetry_number": 2}, "Hf(CH2SiH2CH2SiH2(cyclo[CHCHCHCHCH]))Cl3": {"spin": "singlet", "reacting_bonds": ["Hf–C 2.18 Å, order 1.04", "Si–C 1.89 Å, order 0.95"], "charges_e": ["Hf +0.63", "Si +0.36"], "dipole_D": 3.85, "symmetry_number": 1}}, "the_parted_bond_in_the_product": "Hf–C 4.64 Å, order 0.00", "reaction_enthalpy_at_298_K_kJ_mol": {"ωB97M-V": 72.9, "PW6B95-D3(BJ)": 78.8, "PBE0-D3(BJ)": 66.8, "r²SCAN-D4": 67.8, "range": "12.0 kJ/mol, 17% of their mean size", "signs": "agree"}, "of_which_zero_point_kJ_mol": 2.3, "reaction_entropy_at_298_K_J_mol_K": -173.5, "ωB97M-V_reaction_free_energy_at_1_bar_kJ_mol": {"100 °C": 138.8, "200 °C": 157.7, "300 °C": 176.6, "400 °C": 195.5}, "paths": [{"whole_spin": "singlet", "tries": 130, "path": "The lowest that one search found. A lower one may exist.", "another_search": "Those tries were in two searches, and the other's path is 3.4 powers of ten slower at 300 °C in ωB97M-V.", "stages": [{"saddle_between": "the reactants' complex and the product, by descents on the potential, whose saddle is like this one", "imaginary_mode_cm-1": "136i", "enthalpy_over_the_free_reactants_at_298_K_kJ_mol": {"ωB97M-V": 201.9, "PW6B95-D3(BJ)": 184.2, "PBE0-D3(BJ)": 183.1, "r²SCAN-D4": 187.3, "range": "18.8 kJ/mol, 10% of their mean size", "signs": "agree"}, "of_which_zero_point_kJ_mol": 4.6, "entropy_at_298_K_J_mol_K": -204.4, "parting": ["Hf–C 2.49 Å, order 0.44; summed over that group's 5 donor atoms, 0.74", "Si–C 2.05 Å, order 0.71"], "forming": ["Hf–C 2.39 Å, order 0.51", "Si–C 2.46 Å, order 0.29"], "other_bonds_between_the_two": ["Hf–Si 2.84 Å, order 0.34", "Hf–H 2.15 Å, order 0.23", "C–Si 2.53 Å, order 0.28"], "charge_on_the_first_reactants_atoms_e": -0.11, "structure_Å": "Hf 0.00 0.00 0.00; C -2.03 -0.47 -1.87; H -1.49 -1.10 -2.58; C -2.29 -0.81 -0.51; H -1.95 -1.73 -0.01; C -3.31 0.05 -0.03; H -3.70 0.06 0.99; C -3.69 0.90 -1.07; H -4.44 1.70 -1.01; C -2.92 0.60 -2.21; H -3.07 1.01 -3.21; Cl -0.55 -0.12 2.28; Cl 2.14 1.00 0.23; Cl 0.74 -2.13 -0.69; C 0.00 3.20 -2.77; H 1.04 3.30 -2.43; H -0.10 3.55 -3.81; Si -1.12 3.79 -1.42; H -0.70 4.95 -0.59; H -2.52 3.98 -1.87; C -0.92 2.14 -0.51; H -1.77 1.90 0.13; H -0.03 2.39 0.10; Si -0.54 1.42 -2.39; H 0.60 0.49 -2.01; H -0.87 0.87 -3.73"}]}], "rates": {"°C": [100, 200, 300, 400], "log10_rate_constant_cm3_per_molecule_and_s": {"ωB97M-V": [-45.4, -39.2, -35.2, -32.3], "PW6B95-D3(BJ)": [-42.9, -37.3, -33.6, -30.9], "PBE0-D3(BJ)": [-42.7, -37.1, -33.5, -30.8], "r²SCAN-D4": [-43.3, -37.6, -33.8, -31.2], "range": [2.7, 2.1, 1.7, 1.5]}, "ωB97M-V_log10_chance_per_collision": [-35.8, -29.7, -25.7, -22.8], "ωB97M-V_limited_at_300_°C_by": "a saddle", "ωB97M-V_tunnelling_factor_at_the_highest_saddle": [1.0, 1.0, 1.0, 1.0]}, "doubts": ["Some of these results are doubtful; see the notes after them."], "notes_on_the_results": {"doubts": ["In the product the new group has bent back and binds the metal again (Hf–H 2.22 Å, order 0.18), which lowers its enthalpy and entropy. A surface may not allow that, unless it's by a neighbouring group of the site itself.", "The highest saddle is also held by another of the model's groups (Hf–H 2.15 Å, order 0.23). Unless that is a neighbouring group of the site itself, a surface may not offer it, so the saddle may lie too low."]}, "run_times": ["search over shapes, conformers and spins, with the learned potential OrbMol-v2, 2 runs (12 to 14 atoms): 24 to 55 s each on 4 vCPUs (AMD EPYC).", "ωB97X-D3(BJ) relaxations and vibrations, and single points in four functionals, in PySCF (14 atoms): 1,043 s on 8 vCPUs (AMD EPYC).", "ωB97X-D3(BJ) relaxations and vibrations, and single points in four functionals, in PySCF (12 atoms): 348 s on 4 vCPUs (AMD EPYC).", "search over shapes, conformers and spins, with the learned potential OrbMol-v2 (26 atoms): 244 s on 16 vCPUs (AMD EPYC).", "ωB97X-D3(BJ) relaxations and vibrations, and single points in four functionals, in PySCF (26 atoms): 7,650 s on 16 vCPUs (AMD EPYC).", "search for a reaction's path, with the learned potential OrbMol-v2, 2 runs (26 atoms): 1,008 to 1,282 s each on 16 vCPUs (AMD EPYC).", "ωB97X-D3(BJ) saddle search and vibrations, and single points in four functionals, in PySCF, 2 runs (26 atoms): 2,853 to 4,488 s each on 16 vCPUs (AMD EPYC, Intel Xeon)."]}